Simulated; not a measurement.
{"material": "amorphous Sb₁₄Ge₁₂Se₅₉.₂S₁₄.₈", "family": "chalcogenide glasses", "design": {"Ge": 12, "As": 0, "Sb": 14, "Si": 0, "Ga": 0, "chalcogens": {"Se": 80, "S": 20}}, "nominal_atomic_percent": {"Sb": 14, "Ge": 12, "Se": 59.2, "S": 14.8}, "method": "One small cell of this glass. Two learned potentials were used, both NEPs fitted to r²SCAN-D3. The second is the first, fitted further with 1,739 structures of Sb with S, Se or Te. The second quenched this cell from the melt, at the density of its own larger glasses. The first's quench, which is also among the runs, only gave the glass's own record its density. r²SCAN-D3 in the DFT code relaxed the atoms without spin, with the volume held, and HSE06 was run on the result. A gap lies between a cell's highest filled and lowest empty levels at Γ. The gap without tail states leaves about four orbitals per hundred atoms out of each band. The formation energy is from the elements' crystals, with no correction. The quench is many orders of magnitude faster than any real melt's, and the glass has no hydrogen or pores, so a deposited film may be denser or lighter. This composition may crystallise or unmix when it is really melted. The potentials' structures are approximate, which can leave the gaps a little too narrow, and the second's haven't been compared with measurements.", "check_against_measurements": "None of these values has been checked against measurements.", "atoms_in_the_cell": {"Ge": 10, "S": 12, "Sb": 12, "Se": 49}, "shows_crystalline_order": false, "formation_energy_ev_per_atom": -0.118, "r2scan_gap_ev": null, "r2scan_gap_without_tail_states_ev": 1.864, "hse06_gap_ev": null, "hse06_gap_without_tail_states_ev": 2.457, "relaxation": {"converged": true, "largest_force_left_ev_per_angstrom": 0.056}, "structure_from_the_learned_potential": {"cubic_cell_side_angstrom": 13.782, "positions_angstrom": {"Ge": [[13.717, 11.194, 9.858], [1.411, 13.568, 4.138], [12.488, 1.867, 3.231], [8.645, 6.199, 13.03], [5.485, 5.564, 6.82], [4.648, 5.707, 3.426], [7.207, 3.996, 1.697], [12.484, 8.829, 7.804], [5.505, 9.351, 2.996], [13.399, 5.828, 9.143]], "S": [[6.413, 4.358, 3.76], [11.685, 6.739, 8.041], [5.615, 13.566, 11.334], [3.036, 4.273, 2.695], [11.819, 10.046, 9.566], [0.289, 1.617, 4.789], [10.025, 5.411, 11.419], [7.941, 1.867, 2.01], [7.581, 6.355, 6.743], [6.292, 10.021, 11.864], [1.722, 10.078, 9.102], [13.403, 2.049, 1.166]], "Sb": [[4.942, 13.282, 5.824], [7.638, 12.869, 10.155], [13.406, 0.149, 11.615], [4.391, 11.479, 11.229], [1.41, 3.061, 9.322], [11.688, 8.679, 13.405], [0.572, 5.21, 12.613], [0.799, 7.367, 2.204], [10.046, 0.641, 13.725], [6.927, 9.124, 9.658], [9.624, 2.207, 10.001], [9.04, 13.65, 4.79]], "Se": [[13.564, 13.437, 9.081], [11.378, 10.712, 1.278], [12.195, 6.754, 1.303], [6.363, 5.894, 12.426], [7.673, 1.182, 8.641], [12.751, 3.702, 10.063], [10.35, 12.813, 6.897], [6.228, 9.329, 5.272], [8.875, 2.348, 5.524], [4.949, 5.834, 9.114], [1.132, 5.076, 3.436], [1.426, 5.159, 7.786], [4.58, 8.162, 9.001], [3.627, 0.558, 3.857], [0.288, 7.192, 10.937], [4.499, 2.467, 8.435], [3.826, 12.143, 13.697], [6.502, 11.336, 8.335], [11.395, 3.968, 3.533], [8.314, 1.877, 12.233], [10.897, 2.259, 6.728], [0.464, 11.527, 12.147], [0.583, 12.688, 2.035], [9.145, 5.269, 1.347], [2.142, 6.883, 0.07], [3.861, 6.647, 5.469], [1.065, 8.708, 7.522], [5.387, 7.301, 1.809], [13.265, 10.732, 2.708], [2.578, 4.077, 11.412], [11.671, 2.727, 13.75], [7.748, 7.577, 4.92], [3.475, 11.127, 5.924], [8.756, 4.676, 9.757], [7.031, 10.675, 1.72], [5.573, 4.138, 13.756], [1.278, 11.983, 5.926], [11.605, 9.587, 5.712], [11.898, 4.164, 5.787], [9.698, 10.555, 6.646], [10.941, 13.153, 11.628], [3.291, 10.232, 2.935], [3.556, 0.353, 7.888], [6.45, 0.565, 0.981], [11.117, 13.698, 3.2], [6.412, 12.699, 2.728], [5.347, 3.216, 6.379], [3.044, 10.058, 0.572], [9.078, 8.537, 13.255]]}}, "structure_relaxed_by_dft": {"cubic_cell_side_angstrom": 13.782, "positions_angstrom": {"Ge": [[13.661, 11.159, 9.659], [1.407, 13.563, 3.94], [12.503, 1.725, 3.016], [8.662, 6.138, 13.161], [5.269, 5.785, 7.102], [4.674, 5.736, 3.46], [7.16, 3.896, 1.85], [12.573, 8.547, 7.694], [5.583, 9.378, 2.939], [13.632, 5.672, 9.292]], "S": [[6.243, 4.178, 3.865], [11.917, 6.448, 8.085], [5.213, 0.135, 11.014], [3.015, 4.492, 2.497], [11.876, 9.85, 9.358], [0.228, 1.562, 4.629], [10.175, 5.584, 11.551], [7.868, 1.738, 2.075], [7.38, 6.655, 7.037], [6.302, 10.36, 11.83], [1.724, 10.132, 8.969], [13.28, 1.917, 0.903]], "Sb": [[4.684, 13.548, 5.953], [7.508, 13.159, 10.492], [13.184, 0.047, 11.549], [4.295, 11.644, 11.128], [1.654, 2.923, 9.824], [11.544, 8.803, 13.539], [0.775, 5.297, 12.733], [0.477, 7.284, 2.163], [9.739, 0.461, 0.027], [7.044, 9.391, 9.708], [9.784, 2.275, 10.286], [9.28, 13.366, 4.554]], "Se": [[13.301, 13.408, 8.977], [11.364, 10.202, 1.974], [12.095, 6.505, 0.887], [6.432, 5.738, 12.427], [8.085, 1.15, 8.723], [12.973, 3.709, 10.477], [10.593, 12.593, 6.632], [6.373, 9.598, 5.189], [8.845, 2.025, 5.364], [4.462, 6.54, 9.212], [1.131, 5.027, 3.431], [1.502, 4.682, 7.912], [4.736, 8.799, 8.669], [3.59, 0.738, 3.818], [0.539, 7.181, 10.961], [4.631, 2.169, 8.643], [3.777, 12.35, 13.544], [6.908, 11.619, 8.399], [11.261, 3.716, 3.403], [8.24, 2.047, 12.338], [10.642, 2.365, 6.785], [0.487, 11.481, 11.909], [0.771, 12.65, 1.801], [9.04, 5.253, 1.549], [2.179, 7.078, 0.291], [3.842, 6.72, 5.434], [1.169, 8.614, 7.445], [5.631, 7.274, 1.887], [13.703, 10.467, 2.275], [2.909, 4.157, 11.717], [11.344, 2.546, 0.025], [7.698, 7.634, 5.127], [3.461, 11.258, 5.907], [9.018, 4.755, 9.874], [7.105, 10.775, 1.72], [5.579, 4.072, 0.093], [1.259, 12.068, 5.786], [11.668, 9.177, 5.579], [11.808, 4.138, 5.596], [9.809, 10.383, 6.302], [10.809, 12.887, 11.8], [3.339, 10.234, 2.75], [2.981, 0.817, 7.606], [6.272, 0.51, 1.018], [11.236, 13.506, 2.826], [5.871, 12.659, 2.61], [5.644, 3.434, 6.931], [3.198, 10.117, 0.429], [8.936, 8.497, 13.45]]}}, "notes_on_the_results": {"why_null": "Values of r2scan_gap_ev and hse06_gap_ev that aren't known to be sound are left out."}, "run_times": ["the first learned potential's quench at 0.5 K/ps in LAMMPS, 4 melts to a run, 4 runs (399 to 400 atoms): 5,965 to 6,390 s each on 4 vCPUs (AMD EPYC).", "the second learned potential's quench at 0.5 K/ps in LAMMPS, 16 melts to a run: 10,046 s on 16 vCPUs (AMD EPYC).", "the second learned potential's quench of small cells in LAMMPS, 6 cells to a run: 103 s on 8 vCPUs (AMD EPYC).", "r²SCAN-D3 relaxation of the atoms in the DFT code, 6 cells to a run: 506 s on 16 vCPUs (Intel Xeon).", "HSE06 single point, 6 cells to a run: 271 s on 16 vCPUs (Intel Xeon).", "r²SCAN-D3 single point, 6 cells to a run: 100 s on 16 vCPUs (Intel Xeon)."]}